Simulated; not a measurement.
{"series": "Local modes of v_Se–H_i(+1) across hosts", "what_changes": "the host", "about": "These values are gathered from the members' own records, and the series may have further members that aren't given here. A pair of members is compared in the methods that have both. The methods disagree on it if two put it in opposite orders, each by more than any stated margin, and it's otherwise too close to tell if one is within that margin. Signs are counted likewise. A percentage is null where the mean size is within the margin. Agreement between methods doesn't show that they're right.", "quantities": [{"quantity": "the harmonic wavenumber of the highest local vibrational mode of the defect's light atoms and their neighbours, in cm⁻¹", "methods_and_checks": ["Plane-wave PAW DFT in VASP, by finite displacements, in cells of 64 to 224 sites. Each method relaxes the defect itself, on one fixed lattice. A mode counts as local only outside the host's phonon bands, so a defect with none may still vibrate faster than one whose mode lies in a gap between them. Another method's value is for the mode that is highest in r²SCAN, though it may not be that method's own highest. It's r²SCAN's value times their ratio, which may be from a smaller cell or fewer k-points. A small v is a vacancy. For modes of H, r²SCAN passed a check against 43 measured lines, mostly stretches, in Si, Ge, III–V and II–VI compounds and oxides. Taking the anharmonic fundamental where one is given, it was 3.3% off on average and 12% at worst, and its changes between defects in one host were 15% off, with the right sign in all 61 that were over 3%. Ten of those stretches have only a harmonic value, which was 5% too high on average. With the same anharmonic shifts, HSE06 was about 4% off (mostly too high), PBEsol 6% (mostly too low) and RPBE 3%."], "members": [{"member": "bulk 2H-WSe₂", "note": "In r²SCAN it lies 233% above the host's phonon bands. The light atom with the largest share is H (100%), which is nearest to W at 2.04 Å and W at 2.04 Å.", "r²SCAN": 1044.0, "HSE06": 1048.0, "PBEsol": 1004.0, "RPBE": 1018.0}, {"member": "zinc-blende ZnSe", "note": "In r²SCAN it lies 363% above the host's phonon bands. The light atom with the largest share is H (100%), which is nearest to Zn at 1.78 Å and Zn at 1.78 Å.", "r²SCAN": 1150.0, "HSE06": 1169.0, "PBEsol": 1152.0, "RPBE": 1180.0}], "agreement": {"margin": 10.0, "all methods": {"on_each_member's_sign": {"agree": 2, "disagree": 0}, "on_each_pair's_order": {"agree": 1, "disagree": 0}}, "HSE06 against r²SCAN": {"on_each_member's_sign": {"agree": 2, "disagree": 0}, "on_each_pair's_order": {"agree": 1, "disagree": 0}, "mean_difference": 11.5, "mean_absolute_difference_as_percent_of_the_mean_size": 1.0, "mean_absolute_difference_in_changes_between_members_as_percent_of_their_mean_size": 14.2}, "PBEsol against r²SCAN": {"on_each_member's_sign": {"agree": 2, "disagree": 0}, "on_each_pair's_order": {"agree": 1, "disagree": 0}, "mean_difference": -19.0, "mean_absolute_difference_as_percent_of_the_mean_size": 1.9, "mean_absolute_difference_in_changes_between_members_as_percent_of_their_mean_size": 39.6}, "RPBE against r²SCAN": {"on_each_member's_sign": {"agree": 2, "disagree": 0}, "on_each_pair's_order": {"agree": 1, "disagree": 0}, "mean_difference": 2.0, "mean_absolute_difference_as_percent_of_the_mean_size": 2.6, "mean_absolute_difference_in_changes_between_members_as_percent_of_their_mean_size": 52.8}}}]}